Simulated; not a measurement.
{"formula": "YCu3S3", "space_group": "P-31m", "property": "orbital make-up of the electronic states", "method": {"name": "r²SCAN, with Löwdin's projections of the states", "program": "our DFT code", "known_error": "In our tests on 61 crystals, our DFT code and VASP agreed within 0.05 eV on a centre and 1 point on a share nine times in ten, but another choice of orbitals often changes a share by 10 to 60% of itself, and typically moves a centre by 0.1 eV, or by 0.3 for an early metal's d and 0.7 for a metal's p."}, "notes": ["Our DFT code projects the states on free atoms' orbitals, made orthogonal by Löwdin's method, and our own script averages over energy, so counts and shares are approximate.", "A shell's centre is the mean energy of the middle 80% of its filled states, over all its element's atoms, and its marks are the means around their 10% and 90% points. Its count includes its share of the bonds, so a formally empty shell has one too.", "Energies are from the valence-band top, and states are counted down to −12 eV, or −17 for Y 4d and S 3p. A shell may have gaps between its marks, so its centre is a mean and needn't be a level. Weight in a distant band can pull a mark far out, and the centre too.", "The shares of the highest filled and the lowest empty state are means over any states that are degenerate with them. Those within 0.3 eV can differ, since a flatter band nearby can outweigh that state.", "The rest of the states lies in shells that aren't named, such as most elements' outer s, or in no orbital, as between the atoms. Most metals' empty p shells aren't projected on, so their neighbours' counts and shares take in part of that weight.", "The d shell of Y is wide enough to take in part of the neighbours' states, so its weight in the filled states can be too high.", "The remaining notes are on the crystal's structure and ground state.", "r²SCAN puts Cu's and Ag's filled d levels too high, so such a compound's gap is typically 0.6 to 1.1 eV too narrow, and can close."], "values": {"filled_shells": {"Y 4d": {"electrons_per_atom": 2.0, "centre_eV": null, "lower_mark_eV": null, "upper_mark_eV": -1.0}, "Cu 3d": {"electrons_per_atom": 9.7, "centre_eV": -2.35, "lower_mark_eV": -4.3, "upper_mark_eV": -1.0}, "S 3p": {"electrons_per_atom": 4.9, "centre_eV": -4.35, "lower_mark_eV": -6.2, "upper_mark_eV": -0.9}}, "shares_within_0.3_eV_of_the_valence_band_top_percent": {"S 3p": 49, "Cu 3d": 46, "Y 4d": 2, "the rest": 3}, "shares_within_0.3_eV_of_the_conduction_band_bottom_percent": {"Y 4d": 65, "S 3p": 11, "Cu 3d": 10, "the rest": 15}, "shares_of_the_highest_filled_state_percent": {"S 3p": 55, "Cu 3d": 43, "the rest": 1}, "shares_of_the_lowest_empty_state_percent": {"Y 4d": 69, "S 3p": 10, "Cu 3d": 9, "the rest": 11}}, "structure": {"cell": {"a": 6.649, "c": 6.37}, "sites": [["Y", "2c", "1/3", "2/3", 0], ["Cu", "6k", 0.3399, 0, 0.3704], ["S", "6k", 0.3308, 0, 0.7475]], "relaxed_in": "r²SCAN", "starting_structure": "a guess, made by putting other elements into another crystal's structure, and relaxing or resizing it with learned potentials"}, "ground_state": {"method": "r²SCAN", "program": "our DFT code", "energy_above_hull_meV_per_atom": 0, "magnetic_order": "none"}, "notes_on_the_results": {"notes": ["Part of Y 4d lies far down, among the s bands, which pull its lower mark down to −12.2 eV, and can pull its centre too, which comes out at −4.36 eV, so neither is given as a value."]}, "run_times": {"this_property": ["Our DFT code, r²SCAN single point with density of states (14 atoms, 100 k-points, 900-point k-mesh for the density of states): 14 s on 16 vCPUs (AMD EPYC)."]}}